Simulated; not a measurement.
{"formula": "Tl9ThTe6", "space_group": "I4/m", "property": "plasma frequency and Fermi velocity", "method": {"name": "r²SCAN+rVV10", "program": "The DFT code and BoltzTraP2 26.3.1", "known_error": "In our tests on 28 metals, its plasma frequencies missed the measured ones by 13% in the median and were mostly too high, most of all in the magnets Fe and FeSn, at 1.7 and 2.6 times the measured."}, "notes": ["BoltzTraP2 interpolated the bands from 456 irreducible k-points. The sums over the Fermi surface are at 300 K, without spin–orbit coupling. The plasma frequency is Drude's, unscreened. All electrons are taken to have one mean free path λ, which isn't calculated. Correlations that make electrons heavier are left out."], "structure": {"cell": {"a": 8.885, "c": 13.319}, "sites": [["Tl", "2a", 0, 0, 0], ["Tl", "16i", 0.152, 0.3593, 0.3367], ["Th", "2b", 0, 0, 0.5], ["Te", "4e", 0, 0, 0.2647], ["Te", "8h", 0.1756, 0.3492, 0]], "relaxed_in": "r²SCAN+rVV10", "starting_structure": "a guess, made by putting other elements into another crystal's structure, and relaxing or resizing it with learned potentials"}, "values": {"plasma_frequency_eV": 1.86, "rms_fermi_velocity_1e5_m_per_s": 3.17, "resistivity_times_mean_free_path_1e-16_ohm_m2": 48.4, "lowest_plasma_frequency_eV": 1.66, "highest_plasma_frequency_eV": 2.2, "resistivity_times_mean_free_path_along_best_axis_1e-16_ohm_m2": 35.7, "resistivity_times_mean_free_path_along_worst_axis_1e-16_ohm_m2": 59.0}, "ground_state": {"method": "r²SCAN+rVV10", "program": "dft", "energy_above_hull_meV_per_atom": 20, "magnetic_order": "none"}, "notes_on_the_results": {"notes": ["The plasma frequency is 1.66 eV in the ab plane and 2.20 along c, with a root mean square of 1.86. On their own k-mesh, these sums have 0.43 states per eV and atom at the Fermi level.", "The resistivity times λ is 59.0 × 10⁻¹⁶ Ω m² in the ab plane and 35.7 along c, with a harmonic mean of 48.4.", "The remaining notes are on the crystal's structure and ground state.", "The ground state's Fermi level lies about 0.4 eV above a gap of about 0.6 eV, with 1 electron between them for every 16 atoms."]}, "run_times": {"this_property": ["r²SCAN+rVV10 single point with band energies, 7 runs (16 atoms, 5×5×5 k-mesh): from 21 s (bands at 168 k-points) to 1.9 min (bands at 320 k-points) on 16 vCPUs, summing to 6.2 min.", "BoltzTraP2, band interpolation and Boltzmann transport, 4 runs (16 atoms): from 3 s (4 bands, 26 irreducible k-points) to 4 s (5 bands, 456 irreducible k-points) on 4 vCPUs (AMD EPYC), summing to 14 s.", "Together these used 1.7 vCPU-hours."]}}